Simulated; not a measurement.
{"formula": "PdAuGe2", "space_group": "P-3m1", "property": "plasma frequency and Fermi velocity", "method": {"name": "r²SCAN", "program": "The DFT code and BoltzTraP2 26.3.1", "known_error": "In our tests on 28 metals, its plasma frequencies missed the measured ones by 13% in the median and were mostly too high, most of all in the magnets Fe and FeSn, at 1.7 and 2.6 times the measured."}, "notes": ["BoltzTraP2 interpolated the bands from 351 irreducible k-points. The sums over the Fermi surface are at 300 K, without spin–orbit coupling. The plasma frequency is Drude's, unscreened. All electrons are taken to have one mean free path λ, which isn't calculated. Correlations that make electrons heavier are left out."], "structure": {"cell": {"a": 3.85, "c": 5.62}, "sites": [["Pd", "1a", 0, 0, 0], ["Au", "1b", 0, 0, 0.5], ["Ge", "2d", "1/3", "2/3", 0.2348]], "relaxed_in": "r²SCAN", "starting_structure": "a guess, made by putting other elements into another crystal's structure, and relaxing or resizing it with learned potentials"}, "values": {"plasma_frequency_eV": 6.76, "rms_fermi_velocity_1e5_m_per_s": 10.4, "resistivity_times_mean_free_path_1e-16_ohm_m2": 11.6, "lowest_plasma_frequency_eV": 6.21, "highest_plasma_frequency_eV": 7.02, "resistivity_times_mean_free_path_along_best_axis_1e-16_ohm_m2": 10.8, "resistivity_times_mean_free_path_along_worst_axis_1e-16_ohm_m2": 13.6}, "ground_state": {"method": "r²SCAN", "program": "dft", "energy_above_hull_meV_per_atom": 93, "magnetic_order": "none"}, "notes_on_the_results": {"notes": ["The plasma frequency is 7.02 eV in the ab plane and 6.21 along c, with a root mean square of 6.76. On their own k-mesh, these sums have 0.29 states per eV and atom at the Fermi level.", "The resistivity times λ is 10.8 × 10⁻¹⁶ Ω m² in the ab plane and 13.6 along c, with a harmonic mean of 11.6."]}, "run_times": {"this_property": ["r²SCAN single point with band energies, 3 runs (4 atoms, 700 k-points): from 10 s (bands at 351 k-points) to 18 s (bands at 320 k-points) on 4 vCPUs (AMD EPYC), summing to 39 s.", "BoltzTraP2, band interpolation and Boltzmann transport, 2 runs (4 atoms, 4 bands): 12 s (131 irreducible k-points) and 12 s (351 irreducible k-points) on 4 vCPUs (AMD EPYC).", "Together these used 4.2 vCPU-minutes."]}}